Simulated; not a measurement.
{"formula": "K2Mn3Se4", "space_group": "Ibam", "property": "Bader charges", "method": {"name": "r²SCAN+rVV10, with Bader's analysis of the density", "program": "our DFT code", "known_error": "In our tests on over 100 crystals, our DFT code's and VASP's mean charges of an element differed by 0.01 e in the median, and by about 0.3 e at most, in perchlorates, where our DFT code's match a calculation with all the electrons."}, "notes": ["A Bader charge is not an oxidation state: in a salt it's usually smaller, and in an alloy it also counts how the atoms share the space.", "Our own script averages the atoms' charges, and gives any maximum of the density on a bond between two like atoms of a non-metal or metalloid to those atoms.", "The remaining notes are on the crystal's structure and ground state.", "Without a U, the gap in r²SCAN+rVV10 of a compound with moments on an open d shell can be several times too narrow.", "r²SCAN+rVV10 can choose the wrong magnetic order, or give one to a crystal that really has none."], "structure": {"cell": {"a": 5.877, "b": 11.5, "c": 13.718}, "sites": [["K", "8j", 0.2375, 0.3766, 0], ["Mn", "4a", 0, 0, 0.25], ["Mn", "8g", 0, 0.2604, 0.25], ["Se", "16k", 0.2318, 0.1303, 0.141]], "relaxed_in": "r²SCAN+rVV10", "starting_structure": "a guess, made by putting other elements into another crystal's structure, and relaxing or resizing it with learned potentials"}, "values": {"mean_charges_e": {"K": 0.83, "Mn": 1.02, "Se": -1.18}, "mean_basin_volumes_Å3": {"K": 21.8, "Mn": 14.3, "Se": 36.3}}, "ground_state": {"method": "r²SCAN+rVV10", "program": "our DFT code", "energy_above_hull_meV_per_atom": 0, "magnetic_order": "antiferromagnetic"}, "run_times": {"this_property": ["Our DFT code, r²SCAN+rVV10 single point with Bader charges (18 atoms, 128 k-points, spin-polarised): 87 s on 16 vCPUs (Intel Xeon)."]}}